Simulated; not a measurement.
{"material": "Pn-3m SiC₂N₄(110) on R-3m AgScO₂(01-12)", "family": "junctions of semiconductors and insulators", "design": {"substrate": "AgScO2", "film": "SiC2N4", "fit": 1}, "method": "Our DFT code. r²SCAN+rVV10 with PAW at 480 eV and a dipole correction, on two stoichiometric slabs that meet at one interface, in vacuum. A metal's slab is about 12 Å thick, and another's about 18 to 22 Å, or less in the densest crystals. The learned potential PET-MAD, with D3, thins the strained film, relaxes each slab's far face, and searches the placings of a few stored endings. It moves a magnetic metal, and some other magnets, only as a whole, and those thin as a usual metal does. For up to three pairs of endings, DFT then relaxes up to 6 Å on each side of the interface, with the rest of the film rigid, and the same atoms of each slab alone. The values are those of the pair with the highest work of separation less the cost of its two cuts, which is the potential's less what the bare slabs gain in DFT. Band edges are the unstrained bulk crystals' in HSE06, plus spin–orbit shifts from r²SCAN in VASP where an element is as heavy as Cu (in a magnet, only with Se, Br, Te or I). They are lined up by the atoms' potentials in each slab's middle, and followed to the interface along any field there. Where a metal's carriers enter r²SCAN's own bands, they are read just behind the relaxed atoms. The crystals were relaxed once beforehand in VASP's r²SCAN+rVV10, and PET-MAD ranked their faces.", "check_against_measurements": {"summary": "The valence offsets were compared with published measurements on 103 pairs, whatever face was measured, and the conduction offsets on 40, many of them derived from measured gaps. They were 0.91 and 0.93 eV off (root mean square). Half of the valence offsets were within 0.38 eV, but 19 missed by over 1 eV, and the worst by 3.9 eV. Sorted afterwards, those with a face that is said to be made neutral by a partly filled plane, or with a warning of a field, did no better than predicting no change, and those with a gap of over 6 eV were about 1.2 eV off. The work and the dipole are unchecked. About a fifth of the library was added after this comparison: most of its magnets, ordered alloys and semimetals, every crystal of over 24 atoms, and those with Pr, Nd or a noble gas.", "properties": {"valence offset": {"bar": "missed, with a mean error in a change of 0.92 eV, against a bar of 0.35 and 1.76 for predicting no change", "least_change_taken_as_resolved": "0.95 eV"}, "conduction offset": {"bar": "missed, with a mean error in a change of 0.70 eV, against a bar of 0.35 and 1.42 for predicting no change", "least_change_taken_as_resolved": "0.95 eV"}}}, "known_limit": "Our DFT code often warns that a k-mesh, which is shifted off Γ, lacks the crystal's symmetry. For 107 bulk crystals with that warning, the HSE06 gaps were within 0.1 eV of VASP's. Its effect on the slabs is untested.", "no_result": "In the learned potential PET-MAD the two crystals' atoms mix at once, so the search found no abrupt interface.", "run_times": ["HSE06 band edges of a bulk crystal in our DFT code, 2 runs (4 to 14 atoms): 7 to 9 s each on 16 vCPUs (AMD EPYC).", "r²SCAN+rVV10 potentials and edges of a bulk crystal in our DFT code, 2 runs (4 to 14 atoms): 5 s each on 16 vCPUs (AMD EPYC)."]}